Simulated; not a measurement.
{"material": "amorphous Ge₁₇Te₈₃", "family": "chalcogenide glasses", "design": {"Ge": 17, "As": 0, "Sb": 0, "Si": 0, "Ga": 0, "chalcogens": {"Te": 100}}, "nominal_atomic_percent": {"Ge": 17, "Te": 83.0}, "method": "One small cell of this glass, which a learned potential quenched from the melt. r²SCAN-D3 in the DFT code relaxed the atoms without spin, in a cell whose volume the potential had set, and HSE06 was run on the result. A gap lies between a cell's highest filled and lowest empty levels at Γ. The gap without tail states leaves about four orbitals per hundred atoms out of each band. The formation energy is from the elements' crystals, with no correction. The quench is many orders of magnitude faster than any real melt's, and the glass has no hydrogen or pores, so a deposited film may be denser or lighter. This composition may crystallise or unmix when it is really melted. In tests r²SCAN-D3 lowered the potential's resting cells by 20 to 75 meV/atom, so the potential's structures are approximate.", "check_against_measurements": "None of these values has been checked against measurements.", "atoms_in_the_cell": {"Ge": 14, "Te": 67}, "shows_crystalline_order": false, "formation_energy_ev_per_atom": 0.077, "r2scan_gap_ev": 0.513, "r2scan_gap_without_tail_states_ev": 0.845, "hse06_gap_ev": 0.762, "hse06_gap_without_tail_states_ev": 1.156, "relaxation": {"converged": true, "steps": 24, "energy_change_ev": -2.41, "largest_force_left_ev_per_angstrom": 0.035}, "structure_from_the_learned_potential": {"cubic_cell_side_angstrom": 14.289, "positions_angstrom": {"Ge": [[0.422, 0.932, 13.949], [11.646, 6.201, 5.982], [7.321, 11.483, 1.138], [4.271, 9.487, 6.245], [4.269, 5.536, 9.758], [9.023, 6.736, 0.656], [6.981, 2.362, 9.878], [6.109, 8.757, 9.661], [0.673, 11.953, 7.809], [2.641, 13.143, 4.689], [2.595, 3.979, 13.619], [4.337, 12.125, 9.101], [8.23, 9.755, 12.672], [11.923, 5.896, 1.789]], "Te": [[2.804, 6.489, 0.132], [12.411, 11.784, 11.047], [7.447, 10.519, 3.577], [3.925, 13.221, 13.17], [13.331, 2.944, 8.236], [5.027, 3.258, 12.942], [12.699, 13.055, 7.002], [4.255, 6.083, 7.183], [13.095, 12.683, 4.273], [8.515, 4.631, 4.64], [8.375, 0.885, 2.82], [5.065, 13.824, 5.362], [1.612, 10.24, 2.067], [4.851, 9.468, 3.568], [5.922, 9.825, 13.945], [1.556, 14.144, 11.86], [9.511, 7.475, 12.478], [10.136, 0.167, 9.122], [6.153, 6.654, 11.206], [2.491, 3.021, 5.981], [5.646, 13.427, 10.999], [10.469, 11.73, 3.684], [0.225, 10.382, 9.87], [13.148, 0.053, 10.201], [11.17, 0.928, 0.585], [11.04, 2.789, 6.648], [2.038, 6.496, 10.786], [12.533, 8.758, 5.559], [4.359, 2.874, 9.836], [6.672, 3.174, 6.115], [9.559, 13.77, 11.748], [2.635, 12.842, 2.074], [10.772, 9.851, 7.39], [6.192, 3.545, 1.195], [9.971, 7.308, 8.333], [13.236, 13.389, 0.834], [7.991, 10.511, 10.167], [4.62, 2.834, 4.205], [1.716, 10.775, 5.667], [9.132, 13.725, 5.062], [12.194, 6.648, 9.919], [0.976, 0.89, 5.007], [2.439, 13.791, 8.419], [12.792, 2.553, 13.197], [10.516, 8.026, 2.401], [6.799, 6.693, 3.962], [10.142, 3.851, 11.133], [13.773, 5.738, 7.772], [8.48, 4.281, 8.923], [13.386, 6.331, 13.918], [6.582, 7.7, 7.234], [9.656, 11.338, 14.222], [8.224, 1.965, 12.261], [10.007, 4.334, 0.941], [5.907, 11.631, 6.968], [11.816, 2.334, 4.035], [2.889, 5.993, 2.842], [0.994, 3.997, 11.492], [7.437, 0.306, 8.307], [1.988, 2.291, 1.242], [6.448, 13.968, 1.157], [3.639, 9.702, 9.846], [13.014, 9.054, 13.609], [1.296, 10.053, 13.593], [13.32, 4.827, 3.812], [6.386, 6.413, 1.091], [0.611, 7.409, 3.55]]}}, "structure_relaxed_by_dft": {"cubic_cell_side_angstrom": 14.289, "positions_angstrom": {"Ge": [[0.404, 1.125, 14.159], [11.764, 6.14, 5.997], [7.187, 11.61, 1.122], [4.234, 9.474, 6.131], [4.46, 5.331, 9.874], [8.995, 6.846, 0.831], [7.104, 2.206, 9.873], [6.006, 8.753, 9.696], [0.617, 11.945, 7.649], [2.59, 13.337, 4.477], [2.806, 3.755, 13.779], [4.248, 12.076, 8.962], [8.161, 9.936, 12.631], [11.869, 5.912, 1.865]], "Te": [[2.784, 6.313, 0.063], [12.572, 12.007, 11.014], [7.506, 10.261, 3.329], [3.699, 12.804, 12.934], [13.69, 2.771, 7.873], [5.334, 3.238, 13.159], [12.586, 12.731, 6.768], [4.604, 5.839, 7.309], [13.032, 12.872, 3.971], [8.647, 5.292, 4.905], [8.158, 0.989, 2.501], [4.966, 14.218, 5.239], [1.362, 10.091, 2.176], [4.75, 9.739, 3.415], [5.775, 10.081, 13.793], [1.576, 0.163, 12.02], [9.54, 7.701, 12.678], [10.3, 0.306, 8.922], [6.332, 6.616, 11.195], [2.343, 2.913, 6.059], [5.472, 13.404, 10.896], [10.42, 11.886, 3.659], [0.23, 10.353, 9.679], [13.104, 0.246, 9.998], [11.148, 1.327, 0.564], [10.979, 2.787, 6.689], [2.142, 6.142, 10.853], [12.914, 8.665, 5.848], [4.498, 2.666, 10.074], [7.849, 2.986, 6.27], [9.694, 13.354, 11.325], [2.217, 12.815, 1.909], [10.916, 9.671, 7.54], [6.168, 4.022, 1.396], [10.272, 7.148, 8.591], [13.075, 13.537, 0.748], [8.006, 10.474, 10.054], [4.444, 2.523, 4.32], [1.86, 10.945, 5.54], [8.931, 13.911, 4.757], [12.614, 6.456, 9.863], [0.79, 0.955, 4.747], [2.323, 13.758, 8.439], [12.906, 2.831, 13.236], [10.506, 8.032, 2.621], [6.549, 6.818, 4.177], [9.481, 4.009, 11.914], [13.987, 5.537, 7.597], [8.669, 4.115, 9.074], [12.997, 6.308, 13.776], [6.697, 7.653, 7.356], [9.511, 11.576, 14.199], [8.303, 1.559, 12.306], [9.795, 4.375, 1.318], [5.8, 11.524, 6.921], [11.513, 2.414, 3.973], [2.97, 5.988, 2.805], [1.416, 3.496, 11.521], [7.359, 0.25, 8.218], [2.044, 2.297, 1.548], [6.063, 13.954, 1.243], [3.474, 9.714, 9.879], [12.852, 9.09, 13.535], [1.195, 9.844, 13.684], [13.294, 4.785, 3.824], [6.322, 6.79, 1.018], [0.684, 7.321, 3.491]]}}, "run_times": ["a learned potential's quench at 0.5 K/ps in LAMMPS, 4 melts to a run, 4 runs (400 atoms): 4,110 to 4,309 s each on 4 vCPUs (Intel Xeon).", "a learned potential's quench of 6 small cells in LAMMPS (81 atoms): 181 s on 4 vCPUs (AMD EPYC).", "r²SCAN-D3 relaxation, 6 runs (78 to 82 atoms): 198 to 789 s each on 16 vCPUs (AMD EPYC, Intel Xeon).", "r²SCAN-D3 single point, 6 runs (78 to 82 atoms): 10 to 25 s each on 16 vCPUs (AMD EPYC, Intel Xeon).", "HSE06 single point, 6 runs (78 to 82 atoms): 28 to 60 s each on 16 vCPUs (AMD EPYC, Intel Xeon)."]}